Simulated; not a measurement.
{"series": "Adsorption of Zr(NEtMe)4 on the bare nonpolar faces of hexagonal semiconductors", "what_changes": "the compound", "about": "These values are gathered from the members' own records, and the series may have further members that aren't given here. A pair of members is compared in the methods that have both. The methods disagree on it if two put it in opposite orders, each by more than any stated margin, and it's otherwise too close to tell if one is within that margin. Signs are counted likewise. A percentage is null where the mean size is within the margin. Agreement between methods doesn't show that they're right.", "quantities": [{"quantity": "adsorption energy, in eV", "methods_and_checks": ["Plane-wave PAW DFT, with one adsorbate in a periodic slab's cell. A learned potential proposed the poses, r²SCAN+rVV10 relaxed the best, and the other functionals took its lowest structure, which they relaxed again on metals and left as it was elsewhere, so another form may be lower in them. Each value is for the lowest structure found in which the adsorbate stays whole, counted from the clean slab and the free adsorbate, and is negative for binding. A member that reacted in every start, or in effect in its lowest structure, is missing. Reactions weren't searched for and no barrier was calculated, so a member with no remark on a lower product may be only metastable too. Members can also differ in their cell, as each one's coverage shows, and unlike surfaces in their slab's thickness and in how fully they're ended."], "members": [{"member": "bare AlN(10-10)", "note": "0.6 per nm²; Zr bonded to the surface's N at 2.22 Å, with 2 Zr–N bonds much stretched; its class is unchecked against measurements; its own record has a doubt", "r²SCAN+rVV10": -5.89, "rev-vdW-DF2": -5.24, "RPBE-D3": -5.32, "HSE06-D3": -6.45, "ωB97M-V": -6.27}, {"member": "bare GaN(10-10)", "note": "0.6 per nm²; Zr bonded to the surface's N at 2.18 Å, with 1 Zr–N bond much stretched; its class is unchecked against measurements; its own record has a doubt", "r²SCAN+rVV10": -4.7, "rev-vdW-DF2": -4.04, "RPBE-D3": -4.17, "HSE06-D3": -5.01, "ωB97M-V": -5.02}, {"member": "bare wurtzite ZnO(10-10)", "note": "0.5 per nm²; Zr bonded to the surface's O at 2.09 Å; its class is unchecked against measurements", "r²SCAN+rVV10": -3.97, "rev-vdW-DF2": -3.31, "RPBE-D3": -3.85, "HSE06-D3": -3.98, "ωB97M-V": -4.13}], "agreement": {"margin": 0.05, "all methods": {"on_each_member's_sign": {"agree": 3, "disagree": 0}, "on_each_pair's_order": {"agree": 3, "disagree": 0}}, "rev-vdW-DF2 against r²SCAN+rVV10": {"on_each_member's_sign": {"agree": 3, "disagree": 0}, "on_each_pair's_order": {"agree": 3, "disagree": 0}, "mean_difference": 0.657, "mean_absolute_difference_as_percent_of_the_mean_size": 13.5, "mean_absolute_difference_in_changes_between_members_as_percent_of_their_mean_size": 0.5}, "RPBE-D3 against r²SCAN+rVV10": {"on_each_member's_sign": {"agree": 3, "disagree": 0}, "on_each_pair's_order": {"agree": 3, "disagree": 0}, "mean_difference": 0.407, "mean_absolute_difference_as_percent_of_the_mean_size": 8.4, "mean_absolute_difference_in_changes_between_members_as_percent_of_their_mean_size": 23.4}, "HSE06-D3 against r²SCAN+rVV10": {"on_each_member's_sign": {"agree": 3, "disagree": 0}, "on_each_pair's_order": {"agree": 3, "disagree": 0}, "mean_difference": -0.293, "mean_absolute_difference_as_percent_of_the_mean_size": 6.0, "mean_absolute_difference_in_changes_between_members_as_percent_of_their_mean_size": 28.6}, "ωB97M-V against r²SCAN+rVV10": {"on_each_member's_sign": {"agree": 3, "disagree": 0}, "on_each_pair's_order": {"agree": 3, "disagree": 0}, "mean_difference": -0.287, "mean_absolute_difference_as_percent_of_the_mean_size": 5.9, "mean_absolute_difference_in_changes_between_members_as_percent_of_their_mean_size": 11.5}}}]}